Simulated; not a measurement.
{"series": "Adsorption of benzaldehyde on Si(100)", "what_changes": "how the surface is ended", "about": "These values are gathered from the members' own records, and the series may have further members that aren't given here. A pair of members is compared in the methods that have both. The methods disagree on it if two put it in opposite orders, each by more than any stated margin, and it's otherwise too close to tell if one is within that margin. Signs are counted likewise. A percentage is null where the mean size is within the margin. Agreement between methods doesn't show that they're right.", "quantities": [{"quantity": "adsorption energy, in eV", "methods_and_checks": ["Plane-wave PAW DFT, with one adsorbate in a periodic slab's cell. A learned potential proposed the poses, r²SCAN+rVV10 relaxed the best, and the other functionals took its lowest structure, which they relaxed again on metals and left as it was elsewhere, so another form may be lower in them. Each value is for the lowest structure found in which the adsorbate stays whole, counted from the clean slab and the free adsorbate, and is negative for binding. A member that reacted in every start, or in effect in its lowest structure, is missing. Reactions weren't searched for and no barrier was calculated, so a member with no remark on a lower product may be only metastable too. Members can also differ in their cell, as each one's coverage shows, and unlike surfaces in their slab's thickness and in how fully they're ended."], "members": [{"member": "Si(100)-(2×1), with one Cl on each dimer atom", "note": "0.8 per nm²; no bond to the surface; the search also met a lower product of a reaction, at -0.97 eV in r²SCAN+rVV10; its class is unchecked against measurements", "r²SCAN+rVV10": -0.41, "rev-vdW-DF2": -0.36, "RPBE-D3": -0.36, "HSE06-D3": -0.43, "ωB97M-V": -0.44}, {"member": "Si(100)-(2×1), with one H on each dimer atom", "note": "0.8 per nm²; no bond to the surface; the search also met a lower product of a reaction, at -1.74 eV in r²SCAN+rVV10; its class is unchecked against measurements", "r²SCAN+rVV10": -0.42, "rev-vdW-DF2": -0.39, "RPBE-D3": -0.34, "HSE06-D3": -0.48, "ωB97M-V": -0.52}, {"member": "Si(100)-(2×1), with one OH and one H on each dimer, and every OH on the same side of the row", "note": "0.8 per nm²; hydrogen-bonded; counted from a metastable form of the clean slab; the search also met a lower product of a reaction, at -1.78 eV in r²SCAN+rVV10; its class is unchecked against measurements", "r²SCAN+rVV10": -0.88, "rev-vdW-DF2": -0.84, "RPBE-D3": -0.79, "HSE06-D3": -0.92, "ωB97M-V": -0.87}], "agreement": {"margin": 0.05, "all methods": {"on_each_member's_sign": {"agree": 3, "disagree": 0}, "on_each_pair's_order": {"agree": 2, "disagree": 0, "too_close_to_tell": 1}}, "rev-vdW-DF2 against r²SCAN+rVV10": {"on_each_member's_sign": {"agree": 3, "disagree": 0}, "on_each_pair's_order": {"agree": 2, "disagree": 0, "too_close_to_tell": 1}, "mean_difference": 0.04, "mean_absolute_difference_as_percent_of_the_mean_size": 7.0, "mean_absolute_difference_in_changes_between_members_as_percent_of_their_mean_size": 4.3}, "RPBE-D3 against r²SCAN+rVV10": {"on_each_member's_sign": {"agree": 3, "disagree": 0}, "on_each_pair's_order": {"agree": 2, "disagree": 0, "too_close_to_tell": 1}, "mean_difference": 0.0733, "mean_absolute_difference_as_percent_of_the_mean_size": 12.9, "mean_absolute_difference_in_changes_between_members_as_percent_of_their_mean_size": 8.5}, "HSE06-D3 against r²SCAN+rVV10": {"on_each_member's_sign": {"agree": 3, "disagree": 0}, "on_each_pair's_order": {"agree": 2, "disagree": 0, "too_close_to_tell": 1}, "mean_difference": -0.04, "mean_absolute_difference_as_percent_of_the_mean_size": 7.0, "mean_absolute_difference_in_changes_between_members_as_percent_of_their_mean_size": 8.5}, "ωB97M-V against r²SCAN+rVV10": {"on_each_member's_sign": {"agree": 3, "disagree": 0}, "on_each_pair's_order": {"agree": 2, "disagree": 0, "too_close_to_tell": 1}, "mean_difference": -0.04, "mean_absolute_difference_as_percent_of_the_mean_size": 8.2, "mean_absolute_difference_in_changes_between_members_as_percent_of_their_mean_size": 23.4}}}]}